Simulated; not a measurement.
{"property": "local vibrational modes of a defect", "host": "fluorite CaF₂", "formula": "CaF2", "defect": "O on a site of F paired with a vacancy of F", "symbol": "O_F–v_F", "charge": "0", "space_group_of_the_host": "Fm-3m", "series": ["Local modes of O on a site of F paired with another defect, in fluorite CaF₂", "Local modes of O_F–v_F in fluorite CaF₂, by charge", "Local modes of O_F–v_F(0) across hosts"], "method": "Every value is calculated by DFT, and not measured, in the plane-wave PAW program VASP 6.6.1, and is in the meta-GGA r²SCAN unless it's under another method's name. The cell has 72 sites, on the lattice of r²SCAN in our DFT code, with one mean-value k-point, a cutoff of 500 eV and the PAW files Ca_sv_GW, F_GW_new and O_GW_new. Each run began with a rough one in PBEsol. The form and spin that it starts from were the lowest at this charge in HSE06, in a search of many sites, shapes and spins in our DFT code, on an earlier build, in which this charge is stable for some Fermi levels. That leaves out states whose carrier spreads into the host's bands. Such a search misses a lower form in about 4% of cases. r²SCAN relaxed that start, and moved the light atom (O#1) by ±0.02 Å along three axes. The other force constants began as the perfect supercell's in r²SCAN, with guessed springs for new bonds. Those that a local mode needs were then calculated, by further moves along it, until at least 95% of it lay along calculated moves. That analysis is by our own code. To compare methods, the screened hybrid HSE06 and the GGAs PBEsol and RPBE were each set to relax the defect in that cell, and to move it there along the highest of those modes, up to three (only the highest of a degenerate set), allowing for a small change in their shape. All keep that one lattice. Each method's own would change its values. There is no dispersion term, spin–orbit coupling, temperature or zero-point expansion of the lattice.", "lab_check": "For modes of heavier atoms, r²SCAN passed a check against 45 measured lines in semiconductors, with none in an oxide. It found no mode for one. Its harmonic values of the rest were 2.0% off on average and 9% at worst, and its changes between defects in one host were 8% off, with the right sign in 269 of the 270 that were over 3%. HSE06 was about 2% off, and PBEsol and RPBE 3 to 4% too low. Over both H and heavier atoms, 45 isotope shifts were 4.6% off. Most of the measured lines were read in abstracts, reviews and tables, and no mode in a gap of the host's bands was among them.", "known_error": "In 95 defects in oxides, nitrides and other crystals with wide gaps, a cell of about twice this size changed local modes by 0.5% on average and 2.6% at most, but for one that relaxed otherwise. A 2×2×2 k-mesh changed those of about 120 defects by 0.2% on average and 3% at most. Harder PAW files at 950 eV changed 115 defects' modes by 0.5% on average and 7% at most. Moving every atom changed three defects' by at most 0.2%. A mode near a band's edge can count as local in one cell and not in another, and one can be missed if it's weakly localised, above all in a gap, or if it lies mostly on a displaced neighbour. Under 1,000 cm⁻¹ HSE06's values, which come from its forces, are now and then rough. ", "definitions": "A local mode here lies outside the perfect crystal's phonon bands (over 1% above their top, or in a gap and 2.5% clear of them), and has at least 30% of its kinetic energy on the light atoms and their neighbours. The defect's other atoms may have modes of their own, which are given apart, and only where they were calculated and lie over 2% above the bands. The point group is that of the atoms within about 3 Å of the defect, to 0.05 Å. Modes that it makes degenerate are given as one, at their mean, since the cell's shape and its k-points can split them, and can lower the point group too. Wavenumbers are harmonic unless they're called anharmonic, and are for each element's commonest isotope. Whether a mode shows in infrared absorption or Raman scattering isn't calculated. A light atom's force constants and own wavenumbers are with every other atom held, along its three principal axes, and aren't lines of a spectrum. Its quartiles are those of the wavenumbers among which its kinetic energy along that axis is shared once all atoms move. Inside the host's bands these are rough, since they rest mostly on the perfect crystal's force constants, and are no sharp lines. A small v is a vacancy.", "structure_in_r²SCAN": {"shape": "One O lies on a 4-fold site of F, with 4 Ca at 2.21 to 2.28 Å and 4 F at 2.85 Å. A 4-fold site of F is empty, 2.56 Å from the O.", "point_group": "C2v", "atoms_Å": {"O#1": "0.000 0.000 0.000", "Ca#2": "-1.385 -1.376 1.031", "Ca#3": "1.376 1.387 1.031", "Ca#4": "1.265 -1.265 -1.401", "Ca#5": "-1.274 1.274 -1.402"}, "largest_force_left_eV/Å": 0.008}, "electrons_in_r²SCAN": {"net_spin_μB": 0, "least_gap_within_one_spin_at_the_k_point_eV": 5.3, "energies_of_other_net_spins_above_it_unrelaxed_eV": {"2 μB": 5.82}}, "top_of_the_host's_phonon_bands_in_r²SCAN": "440 cm⁻¹, from the force constants of a perfect cell of 120 sites. Those lack the long-range field of the longest longitudinal optical waves, which may lie higher, or in a gap. Without that field a gap among the optical bands can also close, and a mode in it then isn't listed.", "local_modes": [{"r²SCAN_wavenumber_cm⁻¹": 508, "degeneracy": 1, "lies": "16% above the host's phonon bands", "shares_of_its_kinetic_energy": {"O#1": 0.73, "Ca#2": 0.04, "Ca#3": 0.04}, "moves_for_a_longest_of_1": {"O#1": "0.71 0.70 -0.01", "Ca#2": "-0.10 -0.10 0.05", "Ca#3": "-0.10 -0.10 -0.05", "Ca#4": "-0.04 -0.04 0.00", "Ca#5": "-0.04 -0.04 0.00"}, "changes_of_bonds_with_those_moves": {"O#1–Ca#2": 1.03, "O#1–Ca#3": -1.02}, "direction_of_O#1's_move": "0° from a ⟨110⟩ direction", "isotopes_in_r²SCAN": [{"change": "¹⁸O in place of ¹⁶O at O#1", "wavenumber_cm⁻¹": 488, "shift_cm⁻¹": -20.8}], "by_method_cm⁻¹": {"r²SCAN": 508, "HSE06": 511, "PBEsol": 492, "RPBE": 514, "r²SCAN on a shifted 2×2×2 k-mesh": 509}, "methods'_range_as_%_of_their_mean": 4.3}, {"r²SCAN_wavenumber_cm⁻¹": 452, "degeneracy": 1, "lies": "3% above the host's phonon bands, but so near them that the longest longitudinal optical waves, which the cell lacks, may reach it", "shares_of_its_kinetic_energy": {"O#1": 0.44, "Ca#4": 0.03, "Ca#2": 0.02, "Ca#3": 0.02, "Ca#5": 0.02}, "moves_for_a_longest_of_1": {"O#1": "-0.68 0.69 0.26", "Ca#2": "0.10 -0.09 -0.04", "Ca#3": "0.08 -0.10 -0.04", "Ca#4": "0.12 -0.12 -0.05", "Ca#5": "0.10 -0.10 -0.02"}, "changes_of_bonds_with_those_moves": {"O#1–Ca#2": -0.14, "O#1–Ca#3": -0.16, "O#1–Ca#4": 1.08, "O#1–Ca#5": -0.7}, "direction_of_O#1's_move": "15° from a ⟨110⟩ direction", "isotopes_in_r²SCAN": [{"change": "¹⁸O in place of ¹⁶O at O#1", "no_value": "It then mixes with other modes, or no longer counts as local."}], "by_method_cm⁻¹": {"r²SCAN": 452, "HSE06": 457, "PBEsol": 443, "RPBE": 453, "r²SCAN on a shifted 2×2×2 k-mesh": 454}, "methods'_range_as_%_of_their_mean": 3.0}, {"r²SCAN_wavenumber_cm⁻¹": 444, "degeneracy": 1, "lies": "1% above the host's phonon bands, but so near them that the longest longitudinal optical waves, which the cell lacks, may reach it", "shares_of_its_kinetic_energy": {"O#1": 0.34, "Ca#2": 0.04, "Ca#3": 0.04, "Ca#5": 0.02}, "moves_for_a_longest_of_1": {"O#1": "0.25 -0.24 0.94", "Ca#2": "0.03 0.10 -0.19", "Ca#3": "-0.11 -0.03 -0.19", "Ca#4": "-0.04 0.04 -0.09", "Ca#5": "-0.04 0.04 -0.15"}, "changes_of_bonds_with_those_moves": {"O#1–Ca#2": -0.61, "O#1–Ca#3": -0.61, "O#1–Ca#4": 0.32, "O#1–Ca#5": 0.98}, "direction_of_O#1's_move": "20° from a ⟨100⟩ direction", "isotopes_in_r²SCAN": [{"change": "¹⁸O in place of ¹⁶O at O#1", "no_value": "It then mixes with other modes, or no longer counts as local."}], "by_method_cm⁻¹": {"r²SCAN": 444, "HSE06": 448, "PBEsol": 433, "RPBE": 446, "r²SCAN on a shifted 2×2×2 k-mesh": 445}, "methods'_range_as_%_of_their_mean": 3.2}], "light_atoms_in_r²SCAN": [{"atom": "O#1", "neighbours_Å": {"Ca#2": 2.208, "Ca#3": 2.209, "Ca#4": 2.272, "Ca#5": 2.283}, "principal_axes": [{"axis": "-0.71 -0.70 0.01", "force_constant_eV/Å²": 12.5, "own_wavenumber_cm⁻¹": 460, "quartiles_cm⁻¹": [390, 510, 510]}, {"axis": "-0.70 0.71 0.12", "force_constant_eV/Å²": 8.54, "own_wavenumber_cm⁻¹": 381, "quartiles_cm⁻¹": [320, 390, 450]}, {"axis": "0.09 -0.08 0.99", "force_constant_eV/Å²": 7.58, "own_wavenumber_cm⁻¹": 359, "quartiles_cm⁻¹": [290, 350, 440]}]}], "bonds_by_method_Å": {"mean from O#1 to Ca#2, Ca#3, Ca#4 and Ca#5": {"r²SCAN": 2.243, "HSE06": 2.237, "PBEsol": 2.235, "RPBE": 2.234, "r²SCAN on a shifted 2×2×2 k-mesh": 2.243}}, "host_crystal": {"primitive_cell_Å": ["2.7193 -2.7193 0.0000", "-2.7193 0.0000 -2.7193", "2.7193 2.7193 0.0000"], "supercell_matrices": {"72 sites": [[-2, -3, 0], [-2, -3, -3], [2, -1, 1]]}}, "run_times": ["r²SCAN relaxation, force constants and local modes, in VASP, in the small cell (71 atoms): 2,074 s on 16 vCPUs (AMD EPYC).", "HSE06 relaxation and displacements, in VASP, in the small cell (71 atoms): 2,235 s on 32 vCPUs (Intel Xeon).", "PBEsol relaxation and displacements, in VASP, in the small cell (71 atoms): 497 s on 16 vCPUs (AMD EPYC).", "RPBE relaxation and displacements, in VASP, in the small cell (71 atoms): 341 s on 16 vCPUs (AMD EPYC).", "r²SCAN relaxation and displacements, in VASP, in the small cell, on a 2×2×2 k-mesh (71 atoms): 2,072 s on 16 vCPUs (AMD EPYC).", "r²SCAN single point at another spin, in VASP, in the small cell (71 atoms): 222 s on 16 vCPUs (Intel Xeon)."]}